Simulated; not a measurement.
{"formula": "YSi4B18C", "space_group": "C2/m", "property": "band gap", "method": {"name": "HSE06, without phonons or spin–orbit coupling, but for the values that name the coupling", "program": "dft", "known_error": "In our tests on 150 semiconductors to which it gave 1 to 4 eV, HSE06 missed the measured gap by 0.3 eV on average, and was up to about 1 eV too narrow in ionic ones."}, "notes": ["HSE06's band edges were sought on its k-mesh, at points where the ground state's bands lie at or near their edges, and where its own levels pointed to a narrower gap. So a place that symmetry doesn't fix is usually taken from those bands, and is only rough.", "Coordinates of k are in the reciprocal axes of the conventional cell."], "structure": {"cell": {"a": 12.274, "b": 10.001, "c": 7.886, "beta": 104.95}, "sites": [["Y", "4e", 0.25, 0.25, 0], ["Si", "4i", 0.0711, 0, 0.9276], ["Si", "4i", 0.2354, 0, 0.1615], ["Si", "8j", 0.0384, 0.193, 0.7551], ["B", "4i", 0.3763, 0, 0.0631], ["B", "4i", 0.4877, 0, 0.7697], ["B", "8j", 0.0342, 0.3564, 0.9127], ["B", "8j", 0.1091, 0.4105, 0.1274], ["B", "8j", 0.1185, 0.2044, 0.3947], ["B", "8j", 0.1423, 0.3704, 0.4879], ["B", "8j", 0.1577, 0.219, 0.6248], ["B", "8j", 0.1965, 0.3239, 0.3024], ["B", "8j", 0.2125, 0.0851, 0.5222], ["B", "8j", 0.2386, 0.1537, 0.3271], ["C", "4i", 0.4482, 0, 0.551]], "relaxed_in": "r²SCAN", "starting_structure": "a guess, made by putting other elements into another crystal's structure, and relaxing or resizing it with learned potentials"}, "values": {"band_gap_eV": 2.1, "gap_type": "indirect", "valence_top_at": "near k = (0.52, 0.02, −0.21)", "conduction_bottom_at": "Γ", "least_direct_gap_eV": 2.16, "least_direct_gap_at": "Γ", "band_gap_with_spin_orbit_eV": 2.11}, "ground_state": {"method": "r²SCAN", "program": "dft", "energy_above_hull_meV_per_atom": 2, "band_gap_eV": 1.63, "magnetic_order": "none"}, "notes_on_the_results": {"notes": ["At their nearest, the two edges' k-points lie 0.29 Å⁻¹ apart.", "The gap with spin–orbit coupling is HSE06's, plus the 0.01 eV that the coupling adds to the gap in r²SCAN on this structure."]}, "run_times": {"this_property": ["HSE06 single point with band energies (48 atoms, 3×3×3 k-mesh, bands at 6 k-points): 38 s on 16 vCPUs (AMD EPYC).", "r²SCAN+SOC single point with band energies (48 atoms, 24 k-points, with a search for the band edges over many further k-points): 25 s on 16 vCPUs (AMD EPYC).", "Together these used 17 vCPU-minutes.", "Of these, the runs added for a study of the band edges with spin–orbit coupling (methods run: r²SCAN+SOC) used 6.7 vCPU-minutes.", "A calculation may also rest on runs that weren't added for it."]}}